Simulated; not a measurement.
{"formula": "Sr2PN3", "space_group": "Cmcm", "property": "elastic stiffness", "method": {"name": "r²SCAN, from the stresses under strains of about 1% with the atoms relaxed, at 0 K", "program": "dft", "known_error": "In our tests of r²SCAN on semiconductors and insulators without moments, the bulk modulus was typically 6% from the measured one (167 crystals), and the shear modulus 4%, mostly too high (57)."}, "notes": ["The constants are the independent ones, in Voigt's notation, with x along a and y in the plane of a and b.", "The first three moduli are a polycrystal's, as Hill's means of Reuss's and Voigt's bounds, and they give the sound speeds and the Debye temperature. The hydrostatic bulk modulus is a single crystal's, in the limit of zero pressure. The minimum conductivity is Cahill's estimate of what vibrations alone would carry in the same solid fully disordered, at high temperature, and isn't the crystal's.", "An elastically stable crystal can still have unstable vibrations.", "The remaining notes are on the crystal's structure and ground state.", "The gap in r²SCAN is typically 20 to 30% too narrow, by our tests."], "caution": "The crystal's structure or ground state is in some doubt; see the notes after the results.", "structure": {"cell": {"a": 11.311, "b": 5.995, "c": 5.348}, "sites": [["Sr", "8g", 0.149, 0.2711, 0.25], ["P", "4c", 0, 0.8291, 0.25], ["N", "4a", 0, 0, 0], ["N", "8g", 0.1256, 0.697, 0.25]], "relaxed_in": "r²SCAN", "starting_structure": "a guess, made by putting other elements into another crystal's structure, and relaxing or resizing it with learned potentials"}, "values": {"bulk_modulus_GPa": 110, "shear_modulus_GPa": 61.7, "young_modulus_GPa": 156, "poisson_ratio": 0.26, "elastically_stable": true, "elastic_constants_GPa": {"C11": 188, "C12": 80.9, "C13": 49.6, "C22": 166, "C23": 53.4, "C33": 279, "C44": 90.8, "C55": 60.1, "C66": 33.5}, "density_g_per_cm3": 4.55, "hydrostatic_bulk_modulus_GPa": 109, "bulk_modulus_bounds_GPa": [109, 111], "shear_modulus_bounds_GPa": [56.5, 66.8], "universal_anisotropy_index": 0.93, "bulk_over_shear_modulus": 1.79, "young_moduli_along_x_y_z_GPa": [147, 127, 258], "linear_compressibilities_along_x_y_z_per_TPa": [3.07, 3.78, 2.32], "longitudinal_sound_speed_km_per_s": 6.5, "transverse_sound_speed_km_per_s": 3.68, "mean_sound_speed_km_per_s": 4.1, "debye_temperature_K": 493, "minimum_lattice_thermal_conductivity_W_per_m_K": 1.3}, "ground_state": {"method": "r²SCAN", "program": "dft", "energy_above_hull_meV_per_atom": 96, "magnetic_order": "none"}, "notes_on_the_results": {"notes": ["The remaining notes are on the crystal's structure and ground state.", "The crystal lies 96 meV per atom above another structure of this formula, one built by analogy with a form of Ca₂PN₃, in space group Cmce."]}, "run_times": {"this_property": ["r²SCAN relaxation in a fixed cell for the elastic constants, 7 runs (12 atoms, 120 k-points): from 5 s (1 step) to 22 s (5 steps) on 16 vCPUs (Intel Xeon), summing to 1.7 min."]}}